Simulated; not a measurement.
{"property": "segregation of a dopant, solute or vacancy to a planar fault", "host": "SiC", "host_structure": "4H", "fault": "triple Shockley stacking fault (5,3) on (0 0 0 1)", "guest": "Tl on a site of Si, at a charge of −1", "series": ["Guests on sites of Si at the triple Shockley stacking fault (5,3) on (0 0 0 1) in 4H-SiC"], "definition": "A segregation energy is that of the cell with the guest at a site, less that with it at the reference, 14.2 Å from the fault's middle. A negative one means that the fault binds the guest. The fault's numbers are Zhdanov's, counted towards the Si face. The cell has a uniform background of opposite charge, and no free carriers. The record is for this charge alone, which needn't be the stable one. The fault is polar: in r²SCAN an electron's potential energy steps by −0.251 eV across it, as the height rises towards the cation face. So a negative guest lies 0.251 eV higher anywhere below the fault, until free carriers screen the step. Its energies are shifted to count from the crystal on the other side, with the repeated cell's own field taken out. Every method takes r²SCAN's step, so they agree more than they otherwise would. The perfect crystal has two unlike sites, and the reference is the lower, which is hexagonal. Far from the fault the cubic one lies 0.087 eV higher in r²SCAN, and that much of such a site's energy isn't the fault's doing.", "method": "r²SCAN in VASP 6.6.1, with plane waves and PAW, in a fixed periodic cell of 288 sites, in which the faults lie 30 Å apart and the guest 10.7 Å from its images. The learned potential PET-MAD, which knows no charge, relaxed 24 starts, with the guest or its neighbours pushed off each site. r²SCAN relaxed every atom, from each ideal site, shaken and without symmetry. It took the PAW files C, Si and Tl_d, and our own optimiser moved the atoms. Any Bader charges are critic2's, on VASP's grid, and any moments are within the PAW spheres. The plane waves had a cutoff of 500 eV, with Gaussian smearing of 0.01 eV, and energies are taken to zero width. The k-mesh was 2×2×1, shifted off Γ. Each final structure was run with and without spin, unless it had closed shells and a gap of over 0.4 eV, and the lower state kept. HSE06 and PBEsol repeated the main sites as single points on r²SCAN's structures, at 500 and 500 eV. The structures were scaled by 1.001 for PBEsol, which brings the pure host to that functional's own volume. HSE06 began from r²SCAN's spin, at the one k-point (¼, ¼, ¼) and with a coarser grid for the orbitals, and its energies add r²SCAN's change from those to its own mesh and grid. There is no spin–orbit coupling, and no vibration or temperature. Neighbours are listed out to 2.30 Å, or to 1.22 times the nearest one's distance if that is more. The clean fault's and the perfect crystal's values are from smaller cells, with their own meshes and cutoffs. VASP's warning BRMIX is harmless where it comes from starting a charged cell with neutral atoms' densities.", "known_errors": "No segregation energy has been checked against a measurement. Wider or longer cells moved ten guests' energies by 0.003 eV (3%) on average, and at most by 0.019. A search with about three times the starts, and harder shakes, changed one of 32 cases drawn at random by over 0.01 eV: an interstitial H, by 0.08. None of those guests had a lone pair. Any checks and tests that are quoted were made in another program, our DFT code, on like cells. On 33 cases in semiconductors, the two programs' segregation energies differed on average by 0.005 eV (2%) in r²SCAN and 0.004 (2%) in HSE06, and at most by 0.04 of 1.5 eV.", "segregation_energy_on_the_site_nearest_the_fault's_middle_eV": {"r2SCAN": 0.136, "HSE06": 0.131, "PBEsol": 0.127}, "agreement": "The methods agree on the sign. They span 0.009, or 7% of their mean size.", "lowest_site_near_the_fault": {"height_ang": 1.57, "segregation_energy_eV": {"r2SCAN": 0.053, "HSE06": 0.052, "PBEsol": 0.052}}, "sites": [{"height_ang": -0.95, "segregation_energy_eV": {"r2SCAN": 0.136, "HSE06": 0.131, "PBEsol": 0.127}, "r2SCAN": {"without_the_guest": {"stacking": "cubic", "neighbours_ang": "4 C at 1.884"}, "neighbours_ang": "3 C at 2.160, 1 C at 2.174", "move_off_the_site_ang": 0.0, "bader_charge_e": 0.8, "gap_on_a_mesh_that_misses_the_band_edges_eV": 2.12}}, {"height_ang": 1.57, "segregation_energy_eV": {"r2SCAN": 0.053, "HSE06": 0.052, "PBEsol": 0.052}, "r2SCAN": {"without_the_guest": {"stacking": "hexagonal", "neighbours_ang": "3 C at 1.885, 1 C at 1.893"}, "neighbours_ang": "3 C at 2.163, 1 C at 2.173", "move_off_the_site_ang": 0.0, "bader_charge_e": 0.8, "gap_on_a_mesh_that_misses_the_band_edges_eV": 2.05}}, {"height_ang": -3.46, "segregation_energy_eV": {"r2SCAN": 0.203}, "r2SCAN": {"without_the_guest": {"stacking": "cubic", "neighbours_ang": "3 C at 1.883, 1 C at 1.888"}, "neighbours_ang": "3 C at 2.161, 1 C at 2.171", "move_off_the_site_ang": 0.01, "bader_charge_e": 0.8, "gap_on_a_mesh_that_misses_the_band_edges_eV": 2.04}}, {"height_ang": 4.09, "segregation_energy_eV": {"r2SCAN": 0.148}, "r2SCAN": {"without_the_guest": {"stacking": "cubic", "neighbours_ang": "4 C at 1.884"}, "neighbours_ang": "1 C at 2.158, 3 C at 2.173", "move_off_the_site_ang": 0.04, "bader_charge_e": 0.8, "gap_on_a_mesh_that_misses_the_band_edges_eV": 1.92}}, {"height_ang": -13.53, "segregation_energy_eV": {"r2SCAN": 0.338}, "r2SCAN": {"without_the_guest": {"stacking": "cubic", "neighbours_ang": "4 C at 1.884"}, "neighbours_ang": "1 C at 2.160, 3 C at 2.172", "move_off_the_site_ang": 0.04, "bader_charge_e": 0.8, "gap_on_a_mesh_that_misses_the_band_edges_eV": 1.76}}, {"height_ang": 14.15, "role": "the reference", "stands_at_eV": 0.0, "r2SCAN": {"without_the_guest": {"stacking": "hexagonal", "neighbours_ang": "3 C at 1.885, 1 C at 1.892"}, "neighbours_ang": "3 C at 2.163, 1 C at 2.171", "move_off_the_site_ang": 0.01, "bader_charge_e": 0.8, "gap_on_a_mesh_that_misses_the_band_edges_eV": 1.73}}], "clean_fault_r2SCAN": {"energy_mJ_per_m2": -3.8, "expansion_along_the_normal_ang": -0.014, "volume_for_each_site_ang3": 10.31}, "perfect_crystal_r2SCAN": {"space_group": "P6_3mc (186)", "unstrained_cell_to_which_the_indices_refer": {"a_ang": 3.076, "b_ang": 3.076, "c_ang": 10.071, "alpha": 90.0, "beta": 90.0, "gamma": 120.0}, "bulk_modulus_at_fixed_shape_and_sites_GPa": 228, "unstrained_gap_on_its_own_denser_mesh_eV": 2.61}, "structures_r2SCAN": {"about": "The atoms are those nearest the guest, in Å from it, with z along the fault's normal.", "cell_ang": [[9.228, -5.328, 0.0], [0.0, 10.655, 0.0], [-1.538, -0.888, 30.199]], "at_a_height_of_-0.95_ang": ["Tl 0.000 0.000 0.000", "C -1.763 -1.018 -0.725", "C 0.000 2.035 -0.725", "C 1.763 -1.018 -0.725", "C 0.001 0.000 2.174", "Si 1.540 2.708 -0.015", "Si 3.116 -0.021 -0.015", "Si -1.575 -2.688 -0.015", "Si 1.576 -2.688 -0.015", "Si -3.115 -0.021 -0.015", "Si -1.540 2.708 -0.015", "Si -1.574 -0.909 -2.541", "Si 0.000 1.818 -2.541", "Si 1.574 -0.909 -2.541", "Si -1.546 0.893 2.565", "Si 0.000 -1.785 2.565", "Si 1.547 0.893 2.565"], "at_the_reference": ["Tl 0.000 0.000 0.000", "C -1.762 -1.017 -0.736", "C 1.762 -1.017 -0.736", "C 0.000 2.034 -0.735", "C 0.001 0.001 2.171", "Si 1.536 2.710 -0.021", "Si 3.115 -0.025 -0.021", "Si -1.579 -2.685 -0.021", "Si 1.579 -2.685 -0.021", "Si -3.115 -0.025 -0.021", "Si -1.535 2.710 -0.021", "Si -1.545 -0.892 2.564", "Si 1.547 -0.892 2.564", "Si 0.001 1.786 2.564", "Si -1.574 -0.908 -2.550", "Si 1.573 -0.908 -2.550", "Si 0.000 1.817 -2.550"]}, "run_times": ["r²SCAN relaxation of the perfect crystal, in VASP (8 atoms): 614 s on 16 vCPUs (AMD EPYC).", "r²SCAN relaxation of a fault, with single points of it and of the perfect crystal, in VASP, 2 runs (24 to 48 atoms): 585 to 2,014 s each on 32 vCPUs (AMD EPYC, Intel Xeon).", "a search of a guest's sites and forms on the learned potential PET-MAD (288 atoms): 246 s on 16 vCPUs (AMD EPYC).", "r²SCAN runs of the wide cell without a guest, in VASP, 2 runs (288 atoms): 1,090 to 6,563 s each on 32 vCPUs (AMD EPYC).", "r²SCAN relaxation and single point of a guest at one site, in VASP, 6 runs (288 atoms): 4,702 to 5,510 s each on 32 vCPUs (AMD EPYC).", "HSE06 single points on r²SCAN's structures, in VASP, 3 runs (288 atoms): 2,630 to 3,997 s each on 32 vCPUs (AMD EPYC).", "PBEsol search for the perfect crystal's volume, in VASP (8 atoms): 41 s on 16 vCPUs (AMD EPYC).", "PBEsol single points on r²SCAN's structures, in VASP, 3 runs (288 atoms): 378 to 710 s each on 32 vCPUs (AMD EPYC, Intel Xeon)."]}